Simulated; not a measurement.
{"material": "Pnnm RuP₂(101) on Pnma Mg₂SiO₄(101)", "family": "junctions of semiconductors and insulators", "design": {"substrate": "Mg2SiO4", "film": "RuP2", "fit": 1}, "method": "One abrupt interface between two stoichiometric slabs in vacuum, at 0 K, with the film strained to the substrate. Indices are on the axes of each space group's standard setting. Each crystal was relaxed beforehand in r²SCAN+rVV10 in VASP. The learned potential PET-MAD ranked its faces and endings, and with D3 chose the arrangement, and but for magnetic metals and some other magnets set the film's thinning and inner displacements and each slab's far face, which DFT holds as they are. r²SCAN+rVV10 in our DFT code (PAW, 480 eV, dipole correction) relaxed up to 6 Å on each side of the interface, and the same atoms of each slab alone, for up to three pairs of endings. The values are those of the pair with the highest work of separation less the cost of its two cuts, which is the potential's less what the bare slabs gain in DFT. Band edges are those of the unstrained bulk crystals in HSE06, plus any spin–orbit shift from r²SCAN in VASP, lined up by the atoms' potentials in each slab's middle, and followed to the interface along any field there.", "check_against_measurements": {"summary": "The valence offsets were compared with published measurements on 103 pairs, whatever face was measured, and the conduction offsets on 40, many of them derived from measured gaps. They were 0.91 and 0.93 eV off (root mean square). Half of the valence offsets were within 0.38 eV, but 19 missed by over 1 eV, and the worst by 3.9 eV. Sorted afterwards, those with a face that is said to be made neutral by a partly filled plane, or with a warning of a field, did no better than predicting no change, and those with a gap of over 6 eV were about 1.2 eV off. The work and the dipole are unchecked. About a fifth of the library was added after this comparison: most of its magnets, ordered alloys and semimetals, every crystal of over 24 atoms, and those with Pr, Nd or a noble gas.", "properties": {"valence offset": {"bar": "missed, with a mean error in a change of 0.92 eV, against a bar of 0.35 and 1.76 for predicting no change", "least_change_taken_as_resolved": "0.95 eV"}, "conduction offset": {"bar": "missed, with a mean error in a change of 0.70 eV, against a bar of 0.35 and 1.42 for predicting no change", "least_change_taken_as_resolved": "0.95 eV"}}}, "warnings": ["Only those faces of Mg₂SiO₄ that have small cells were tried, so it may have one of lower energy.", "Nothing tests how far the two crystals would react in time, or whether this interface could be grown. Other faces, endings or oxygen contents can give very different values."], "caution": "Some of these results are doubtful; see the notes after them.", "substrate": {"formula": "Mg2SiO4", "space_group": "Pnma", "lattice_lengths_A": [10.116, 5.941, 4.739], "face": "(101)", "cells_in_the_ending": 1, "outer_planes_before_relaxing": "Mg₂, O₃ at 0.5 Å, Mg₂O at 1.1 Å, SiO₂ at 1.4 Å (the cut goes through a plane of Mg₄, and leaves it partly filled, with Mg₂)", "on_the_relaxed_bare_face": "each element's outermost atom lies at a depth of 0.0 Å for Mg, 0.1 Å for O and 0.9 Å for Si", "hse06_gap_eV": 6.78, "r2scan_rvv10_gap_without_spin_orbit_coupling_eV": 5.67, "spin_orbit_coupling_included": false, "bare_ionisation_energy_eV": 6.37, "bare_electron_affinity_eV": -0.42}, "film": {"formula": "RuP2", "space_group": "Pnnm", "lattice_lengths_A": [5.105, 5.891, 2.889], "face": "(101)", "cells_in_the_ending": 1, "outer_planes_before_relaxing": "P₂, Ru₂ at 0.4 Å, P₂ at 0.8 Å, P₂ at 2.5 Å", "on_the_relaxed_bare_face": "each element's outermost atom lies at a depth of 0.0 Å for P and 0.4 Å for Ru", "note": "The lattice lengths are the unstrained crystal's, and the bare levels the strained film's.", "hse06_gap_eV": 1.05, "r2scan_rvv10_gap_without_spin_orbit_coupling_eV": 0.61, "spin_orbit_coupling_included": true, "bare_ionisation_energy_eV": 5.52, "bare_electron_affinity_eV": 4.48}, "fit": "2 cells of RuP₂(101) on 1 of Mg₂SiO₄(101), with [010] along [010], in 66.4 Å² and 248 atoms; the film is strained by +0.8% and −4.8% in the plane and +0.4% along its normal", "values": {"valence_offset_eV": 2.57, "conduction_offset_eV": -3.16, "work_of_separation_J_per_m2": 1.27, "shortest_distance_across_A": 1.71, "interface_dipole_eV": 1.73, "alignment": "straddling (type I), with the lower conduction edge in RuP₂ and the higher valence edge in RuP₂"}, "standard_errors": {}, "definitions": {"valence_offset_eV": "The film's valence edge less the substrate's.", "conduction_offset_eV": "The film's conduction edge less the substrate's.", "work_of_separation_J_per_m2": "The energy to part the interface into two relaxed slabs, with the film still strained.", "shortest_distance_across_A": "The shortest distance between an atom of the substrate and one of the film.", "interface_dipole_eV": "How far joining raises the film's levels against the substrate's, from where a common vacuum level puts them."}, "search": ["the learned potential PET-MAD, with D3's dispersion, relaxed 32 placings, and has a work of separation of 1.25 J/m² for this one", "Mg₂SiO₄ ends, before relaxing and in one cell of its face, in Mg₂, O₃ at 0.5 Å, Mg₂O at 1.1 Å, SiO₂ at 1.4 Å (the cut goes through a plane of Mg₄, and leaves it partly filled, with Mg₂)", "RuP₂ ends, before relaxing and in one cell of its face, in P₂, Ru₂ at 0.4 Å, P₂ at 0.8 Å, P₂ at 2.5 Å"], "other_endings": [], "bonding": "shortest distance across 1.71 Å (P–O, the film's atom first); contacts within 1.17 times their covalent radii and 0.7 Å of both atoms' shortest: P–O 1.5 per nm² at 1.71 Å, Ru–O 3.0 per nm² at 2.37–2.42 Å, P–Mg 6.0 per nm² at 2.54–2.82 Å, Ru–Mg 4.5 per nm² at 2.78–3.04 Å", "structure": {"cell_A": [[5.941, 0.0, 0.0], [0.0, 11.171, 0.0], [0.0, 0.0, 57.6]], "symbols": "Mg Mg O O O O Mg Mg O O Si O O Si Si O O Si O O Mg Mg O O O O Mg Mg Mg Mg O O O O Mg Mg O O Si O O Si Si O O Si O O Mg Mg O O O O Mg Mg Mg Mg O O O O Mg Mg O O Si O O Si Si O O Si O O Mg Mg O O O O Mg Mg Mg Mg O O O O Mg Mg O O Si O O Si Si O O Si O O Mg Mg O O O O Mg Mg Mg Mg O O O O Mg Mg O O Si O O Si Si O O Si O O Mg Mg O O O O Mg Mg P P Ru Ru P P P P Ru Ru P P P P Ru Ru P P P P Ru Ru P P P P Ru Ru P P P P Ru Ru P P P P Ru Ru P P P P Ru Ru P P P P Ru Ru P P P P Ru Ru P P P P Ru Ru P P P P Ru Ru P P P P Ru Ru P P P P Ru Ru P P P P Ru Ru P P P P Ru Ru P P P P Ru Ru P P P P Ru Ru P P", "substrate_atoms": 140, "positions_from_the_learned_potential_A": [[3.25, 6.97, 7.09], [2.53, 1.66, 7.11], [0.02, 3.23, 7.24], [3.18, 3.46, 7.16], [4.55, 8.26, 7.28], [1.62, 7.9, 7.69], [1.47, 4.22, 8.07], [1.49, 9.77, 8.28], [1.43, 0.59, 8.2], [4.22, 1.32, 8.06], [4.57, 2.93, 7.98], [0.21, 5.77, 8.66], [2.75, 5.82, 8.57], [4.5, 8.8, 8.77], [1.42, 6.79, 8.89], [5.77, 9.73, 9.22], [3.22, 9.75, 9.17], [1.44, 1.35, 9.64], [1.53, 3.0, 9.61], [4.5, 3.53, 9.54], [4.48, 5.64, 9.78], [4.41, 0.2, 9.78], [4.45, 7.68, 10.01], [1.48, 7.47, 10.37], [0.12, 1.09, 10.56], [2.73, 1.02, 10.59], [2.99, 8.73, 11.03], [3.01, 3.1, 10.99], [5.94, 3.15, 10.99], [5.92, 8.72, 11.05], [5.76, 5.19, 11.52], [3.17, 5.18, 11.49], [4.45, 10.01, 11.65], [1.48, 9.77, 11.99], [1.49, 6.16, 12.15], [1.49, 0.61, 12.25], [1.49, 2.76, 12.41], [4.46, 3.19, 12.45], [4.46, 4.85, 12.45], [0.19, 7.77, 12.91], [2.78, 7.77, 12.91], [4.46, 10.73, 13.08], [1.49, 8.71, 13.26], [5.75, 0.5, 13.43], [3.16, 0.5, 13.43], [1.49, 3.42, 13.89], [1.49, 5.08, 13.89], [4.46, 5.51, 13.92], [4.46, 7.65, 14.09], [4.46, 2.1, 14.16], [4.46, 9.67, 14.36], [1.49, 9.42, 14.71], [0.19, 3.09, 14.83], [2.78, 3.09, 14.83], [2.97, 10.72, 15.31], [2.97, 5.14, 15.31], [0.0, 5.14, 15.31], [0.0, 10.72, 15.31], [5.75, 7.19, 15.8], [3.16, 7.19, 15.8], [4.46, 0.86, 15.92], [1.49, 0.61, 16.27], [1.49, 8.18, 16.46], [1.49, 2.62, 16.54], [1.49, 4.77, 16.7], [4.46, 5.2, 16.74], [4.46, 6.86, 16.74], [0.19, 9.78, 17.2], [2.78, 9.78, 17.2], [4.46, 1.57, 17.37], [1.49, 10.72, 17.55], [5.75, 2.51, 17.72], [3.16, 2.51, 17.72], [1.49, 5.43, 18.18], [1.49, 7.09, 18.18], [4.46, 7.52, 18.22], [4.46, 9.66, 18.38], [4.46, 4.11, 18.46], [4.46, 0.51, 18.65], [1.49, 0.26, 19.0], [0.19, 5.1, 19.12], [2.78, 5.1, 19.12], [2.97, 1.56, 19.61], [2.97, 7.15, 19.61], [0.0, 7.15, 19.61], [0.0, 1.56, 19.61], [5.75, 9.2, 20.09], [3.16, 9.2, 20.09], [4.46, 2.87, 20.21], [1.49, 2.62, 20.56], [1.49, 10.19, 20.76], [1.49, 4.63, 20.83], [1.49, 6.78, 21.0], [4.46, 7.21, 21.03], [4.46, 8.87, 21.03], [0.19, 0.62, 21.49], [2.78, 0.62, 21.49], [4.46, 3.58, 21.66], [1.49, 1.56, 21.84], [5.75, 4.52, 22.01], [3.16, 4.52, 22.01], [1.49, 7.44, 22.47], [1.49, 9.1, 22.47], [4.46, 9.52, 22.5], [4.46, 0.5, 22.66], [4.46, 6.12, 22.77], [4.45, 2.52, 22.93], [1.49, 2.28, 23.28], [0.2, 7.11, 23.44], [2.79, 7.11, 23.39], [2.94, 3.58, 23.92], [3.0, 9.13, 23.92], [0.05, 9.18, 23.9], [5.93, 3.57, 23.91], [5.77, 0.04, 24.3], [3.18, 0.03, 24.34], [4.43, 4.88, 24.48], [1.46, 4.59, 24.96], [1.5, 0.97, 25.04], [1.5, 6.62, 25.18], [1.56, 8.77, 25.38], [4.52, 9.27, 25.31], [4.49, 10.92, 25.28], [0.14, 2.53, 25.7], [2.7, 2.55, 25.78], [4.36, 5.55, 25.96], [1.4, 3.46, 26.18], [5.73, 6.46, 26.36], [3.22, 6.65, 26.18], [1.63, 9.46, 26.85], [1.48, 11.06, 26.74], [4.52, 0.47, 26.71], [4.37, 2.47, 26.8], [4.61, 8.07, 26.86], [4.4, 4.41, 27.1], [1.22, 3.96, 27.68], [0.33, 9.06, 27.77], [3.05, 9.03, 27.7], [5.85, 11.1, 27.99], [5.89, 5.37, 28.03], [4.84, 4.62, 50.5], [0.3, 7.41, 50.51], [1.01, 3.9, 50.03], [4.12, 6.7, 50.03], [3.26, 8.82, 49.92], [1.88, 6.02, 49.92], [4.81, 6.05, 48.03], [0.32, 8.84, 48.03], [1.09, 5.4, 47.59], [4.05, 8.2, 47.59], [3.28, 4.73, 47.19], [1.85, 7.52, 47.19], [4.81, 7.46, 45.52], [0.32, 4.68, 45.52], [1.08, 6.8, 45.09], [4.05, 4.01, 45.1], [3.29, 6.15, 44.67], [1.84, 8.93, 44.67], [4.81, 8.82, 43.0], [0.32, 6.03, 42.99], [1.08, 8.16, 42.57], [4.05, 5.37, 42.57], [3.29, 7.5, 42.14], [1.84, 4.7, 42.15], [4.81, 4.58, 40.47], [0.32, 7.39, 40.46], [1.08, 3.93, 40.04], [4.05, 6.72, 40.05], [3.29, 8.86, 39.62], [1.84, 6.06, 39.62], [4.81, 5.94, 37.95], [0.32, 8.74, 37.94], [1.08, 5.28, 37.52], [4.05, 8.08, 37.52], [3.29, 4.63, 37.09], [1.84, 7.41, 37.1], [4.81, 7.29, 35.42], [0.32, 4.51, 35.41], [1.08, 6.64, 34.99], [4.05, 3.85, 34.99], [3.29, 5.98, 34.57], [1.84, 8.77, 34.57], [4.83, 8.69, 32.93], [0.32, 5.9, 32.91], [1.08, 8.05, 32.51], [4.07, 5.24, 32.5], [3.32, 7.39, 32.07], [1.84, 4.59, 32.02], [4.84, 4.56, 30.3], [0.3, 7.31, 30.33], [1.03, 9.42, 30.0], [4.02, 6.7, 30.07], [3.17, 8.73, 29.4], [1.91, 6.02, 29.7], [4.84, 10.2, 50.5], [0.3, 1.82, 50.51], [1.01, 9.49, 50.03], [4.12, 1.11, 50.03], [3.26, 3.23, 49.92], [1.88, 0.44, 49.92], [4.81, 0.47, 48.03], [0.32, 3.26, 48.03], [1.09, 10.99, 47.59], [4.05, 2.61, 47.59], [3.28, 10.32, 47.19], [1.85, 1.94, 47.19], [4.81, 1.87, 45.52], [0.32, 10.26, 45.52], [1.08, 1.22, 45.09], [4.05, 9.6, 45.1], [3.29, 0.56, 44.67], [1.84, 3.35, 44.67], [4.81, 3.23, 43.0], [0.32, 0.45, 42.99], [1.08, 2.57, 42.57], [4.05, 10.95, 42.57], [3.29, 1.92, 42.14], [1.84, 10.29, 42.15], [4.81, 10.17, 40.47], [0.32, 1.8, 40.46], [1.08, 9.51, 40.04], [4.05, 1.14, 40.05], [3.29, 3.27, 39.62], [1.84, 0.47, 39.62], [4.81, 0.35, 37.95], [0.32, 3.16, 37.94], [1.08, 10.87, 37.52], [4.05, 2.49, 37.52], [3.29, 10.21, 37.09], [1.84, 1.83, 37.1], [4.81, 1.71, 35.42], [0.32, 10.1, 35.41], [1.08, 1.05, 34.99], [4.05, 9.43, 34.99], [3.29, 0.4, 34.57], [1.84, 3.18, 34.57], [4.84, 3.11, 32.92], [0.31, 0.32, 32.89], [1.08, 2.46, 32.48], [4.05, 10.8, 32.46], [3.32, 1.8, 32.08], [1.81, 10.17, 32.02], [4.72, 10.1, 30.25], [0.32, 1.76, 30.22], [1.18, 3.86, 29.98], [4.01, 1.09, 30.05], [3.34, 3.16, 29.66], [1.9, 0.36, 29.73]], "relaxed_positions_A": [[3.25, 6.97, 7.09], [2.53, 1.66, 7.11], [0.02, 3.23, 7.24], [3.18, 3.46, 7.16], [4.55, 8.26, 7.28], [1.62, 7.9, 7.69], [1.47, 4.22, 8.07], [1.49, 9.77, 8.28], [1.43, 0.59, 8.2], [4.22, 1.32, 8.06], [4.57, 2.93, 7.98], [0.21, 5.77, 8.66], [2.75, 5.82, 8.57], [4.5, 8.8, 8.77], [1.42, 6.79, 8.89], [5.77, 9.73, 9.22], [3.22, 9.75, 9.17], [1.44, 1.35, 9.64], [1.53, 3.0, 9.61], [4.5, 3.53, 9.54], [4.48, 5.64, 9.78], [4.41, 0.2, 9.78], [4.45, 7.68, 10.01], [1.48, 7.47, 10.37], [0.12, 1.09, 10.56], [2.73, 1.02, 10.59], [2.99, 8.73, 11.03], [3.01, 3.1, 10.99], [5.94, 3.15, 10.99], [5.92, 8.72, 11.05], [5.76, 5.19, 11.52], [3.17, 5.18, 11.49], [4.45, 10.01, 11.65], [1.48, 9.77, 11.99], [1.49, 6.16, 12.15], [1.49, 0.61, 12.25], [1.49, 2.76, 12.41], [4.46, 3.19, 12.45], [4.46, 4.85, 12.45], [0.19, 7.77, 12.91], [2.78, 7.77, 12.91], [4.46, 10.73, 13.08], [1.49, 8.71, 13.26], [5.75, 0.5, 13.43], [3.16, 0.5, 13.43], [1.49, 3.42, 13.89], [1.49, 5.08, 13.89], [4.46, 5.51, 13.92], [4.46, 7.65, 14.09], [4.46, 2.1, 14.16], [4.46, 9.67, 14.36], [1.49, 9.42, 14.71], [0.19, 3.09, 14.83], [2.78, 3.09, 14.83], [2.97, 10.72, 15.31], [2.97, 5.14, 15.31], [0.0, 5.14, 15.31], [0.0, 10.72, 15.31], [5.75, 7.19, 15.8], [3.16, 7.19, 15.8], [4.46, 0.86, 15.92], [1.49, 0.61, 16.27], [1.49, 8.18, 16.46], [1.49, 2.62, 16.54], [1.49, 4.77, 16.7], [4.46, 5.2, 16.74], [4.46, 6.86, 16.74], [0.19, 9.78, 17.2], [2.78, 9.78, 17.2], [4.46, 1.57, 17.37], [1.49, 10.72, 17.55], [5.75, 2.51, 17.72], [3.16, 2.51, 17.72], [1.49, 5.43, 18.18], [1.49, 7.09, 18.18], [4.46, 7.52, 18.22], [4.46, 9.66, 18.38], [4.46, 4.11, 18.46], [4.46, 0.51, 18.65], [1.49, 0.26, 19.0], [0.19, 5.1, 19.12], [2.78, 5.1, 19.12], [2.97, 1.56, 19.61], [2.97, 7.15, 19.61], [0.0, 7.15, 19.61], [0.0, 1.56, 19.61], [5.75, 9.2, 20.09], [3.16, 9.2, 20.09], [4.46, 2.87, 20.21], [1.49, 2.62, 20.56], [1.49, 10.19, 20.76], [1.49, 4.63, 20.83], [1.49, 6.78, 21.0], [4.46, 7.21, 21.03], [4.46, 8.87, 21.03], [0.19, 0.62, 21.49], [2.78, 0.62, 21.49], [4.46, 3.58, 21.66], [1.49, 1.56, 21.84], [5.75, 4.52, 22.01], [3.16, 4.52, 22.01], [1.49, 7.44, 22.47], [1.49, 9.1, 22.47], [4.46, 9.52, 22.51], [4.46, 0.5, 22.65], [4.46, 6.12, 22.76], [4.45, 2.52, 22.93], [1.49, 2.28, 23.28], [0.2, 7.12, 23.45], [2.78, 7.11, 23.41], [2.95, 3.58, 23.9], [3.0, 9.14, 23.92], [0.04, 9.18, 23.9], [5.93, 3.57, 23.9], [5.77, 0.04, 24.31], [3.17, 0.02, 24.36], [4.43, 4.88, 24.5], [1.47, 4.59, 24.98], [1.49, 0.96, 25.04], [1.52, 6.63, 25.17], [1.57, 8.79, 25.41], [4.52, 9.27, 25.33], [4.48, 10.93, 25.29], [0.14, 2.52, 25.69], [2.73, 2.54, 25.75], [4.37, 5.56, 25.98], [1.42, 3.43, 26.17], [5.74, 6.47, 26.37], [3.23, 6.66, 26.21], [1.62, 9.48, 26.88], [1.45, 11.08, 26.79], [4.51, 0.48, 26.72], [4.39, 2.49, 26.77], [4.62, 8.08, 26.86], [4.44, 4.42, 27.14], [1.25, 3.85, 27.69], [0.33, 9.05, 27.83], [3.05, 9.04, 27.74], [5.78, 11.08, 28.02], [6.01, 5.32, 27.97], [4.79, 4.57, 50.62], [0.26, 7.36, 50.63], [0.97, 3.85, 50.15], [4.08, 6.65, 50.16], [3.21, 8.77, 50.04], [1.83, 5.97, 50.04], [4.77, 6.0, 48.15], [0.28, 8.79, 48.15], [1.04, 5.35, 47.72], [4.0, 8.14, 47.72], [3.24, 4.68, 47.31], [1.81, 7.47, 47.32], [4.77, 7.41, 45.65], [0.28, 4.63, 45.64], [1.04, 6.75, 45.22], [4.01, 3.96, 45.22], [3.25, 6.1, 44.79], [1.8, 8.88, 44.8], [4.77, 8.76, 43.12], [0.28, 5.98, 43.11], [1.04, 8.11, 42.69], [4.01, 5.32, 42.69], [3.25, 7.45, 42.27], [1.8, 4.65, 42.27], [4.77, 4.53, 40.6], [0.28, 7.34, 40.59], [1.04, 3.88, 40.17], [4.01, 6.67, 40.17], [3.25, 8.81, 39.74], [1.8, 6.01, 39.75], [4.77, 5.89, 38.07], [0.28, 8.69, 38.06], [1.04, 5.23, 37.64], [4.01, 8.03, 37.64], [3.25, 4.58, 37.22], [1.8, 7.36, 37.22], [4.77, 7.24, 35.54], [0.28, 4.46, 35.54], [1.04, 6.59, 35.12], [4.01, 3.79, 35.12], [3.25, 5.93, 34.69], [1.8, 8.72, 34.7], [4.79, 8.64, 33.02], [0.28, 5.84, 33.02], [1.03, 7.99, 32.6], [4.02, 5.17, 32.6], [3.27, 7.34, 32.14], [1.81, 4.56, 32.14], [4.83, 4.58, 30.43], [0.27, 7.29, 30.44], [1.01, 9.46, 30.06], [3.98, 6.72, 30.11], [3.13, 8.78, 29.43], [1.85, 6.09, 29.61], [4.79, 10.15, 50.62], [0.26, 1.77, 50.63], [0.97, 9.44, 50.15], [4.08, 1.06, 50.16], [3.21, 3.18, 50.04], [1.83, 0.39, 50.04], [4.77, 0.41, 48.15], [0.28, 3.21, 48.15], [1.04, 10.94, 47.72], [4.0, 2.56, 47.72], [3.24, 10.27, 47.31], [1.81, 1.89, 47.32], [4.77, 1.82, 45.65], [0.28, 10.21, 45.64], [1.04, 1.17, 45.22], [4.01, 9.55, 45.22], [3.25, 0.51, 44.79], [1.8, 3.3, 44.8], [4.77, 3.18, 43.12], [0.28, 0.4, 43.11], [1.04, 2.52, 42.69], [4.01, 10.9, 42.69], [3.25, 1.87, 42.27], [1.8, 10.24, 42.27], [4.77, 10.12, 40.6], [0.28, 1.75, 40.59], [1.04, 9.46, 40.17], [4.01, 1.08, 40.17], [3.25, 3.22, 39.74], [1.8, 0.42, 39.75], [4.77, 0.3, 38.07], [0.28, 3.11, 38.06], [1.04, 10.82, 37.64], [4.01, 2.44, 37.64], [3.25, 10.16, 37.22], [1.8, 1.78, 37.22], [4.77, 1.66, 35.54], [0.28, 10.05, 35.54], [1.04, 1.0, 35.12], [4.01, 9.38, 35.12], [3.25, 0.35, 34.69], [1.8, 3.13, 34.7], [4.79, 3.05, 33.03], [0.28, 0.25, 33.01], [1.03, 2.39, 32.57], [4.01, 10.76, 32.57], [3.25, 1.75, 32.18], [1.8, 10.11, 32.14], [4.69, 10.13, 30.31], [0.29, 1.81, 30.32], [1.15, 3.91, 30.11], [3.96, 1.14, 30.11], [3.3, 3.21, 29.73], [1.87, 0.38, 29.81]], "largest_force_eV_per_A": 0.067}, "notes_on_the_results": {"warnings": ["Mg₂SiO₄'s bare levels, and so the dipole, are those of its partly filled plane, and may be far from a real surface's. So may the line-up, where the crystals hardly bond.", "Alone, the slab of RuP₂ has states deep in its gap, as a face that isn't fully reconstructed does. Its bare levels, the dipole and the work may therefore be far from a real surface's, and so may the line-up where the crystals hardly bond.", "The joined cell has next to no gap in r²SCAN, so the offsets depend on how the states there are filled."]}, "run_times": ["structure search with the learned potential PET-MAD and D3 (248 atoms): 687 s on 16 vCPUs (AMD EPYC).", "r²SCAN+rVV10 potentials and edges of a bulk crystal in our DFT code, 2 runs (6 to 28 atoms): 6 to 7 s each on 16 vCPUs (AMD EPYC, Intel Xeon).", "HSE06 band edges of a bulk crystal in our DFT code, 2 runs (6 to 28 atoms): 5 to 14 s each on 16 vCPUs (AMD EPYC, Intel Xeon).", "r²SCAN+rVV10 relaxation of a slab in our DFT code, 3 runs (108 to 248 atoms): 169 to 2,202 s each on 16 vCPUs (AMD EPYC, Intel Xeon).", "r²SCAN+rVV10 single point of a slab in our DFT code, 3 runs (108 to 248 atoms): 78 to 278 s each on 16 vCPUs (AMD EPYC, Intel Xeon)."]}